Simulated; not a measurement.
{"formula": "Sc2WO6", "space_group": "P321", "property": "Bader charges", "method": {"name": "r²SCAN, with Bader's analysis of the density", "program": "our DFT code", "known_error": "In our tests on over 100 crystals, our DFT code's and VASP's mean charges of an element differed by 0.01 e in the median, and by about 0.3 e at most, in perchlorates, where our DFT code's match a calculation with all the electrons."}, "notes": ["A Bader charge is not an oxidation state: in a salt it's usually smaller, and in an alloy it also counts how the atoms share the space.", "Our own script averages the atoms' charges, and gives any maximum of the density on a bond between two like atoms of a non-metal or metalloid to those atoms.", "The values leave out spin–orbit coupling.", "The remaining notes are on the crystal's structure and ground state.", "In a wide-gap oxide of Ti, V, Nb, Ta, Mo or W, the gap in r²SCAN is typically 0 to 15% below the measured edge of absorption, by our tests."], "values": {"mean_charges_e": {"Sc": 2.16, "W": 3.17, "O": -1.25}, "mean_basin_volumes_Å3": {"Sc": 8.5, "W": 8.5, "O": 13.3}}, "structure": {"cell": {"a": 8.737, "c": 4.773}, "sites": [["Sc", "3e", 0.3665, 0, 0], ["Sc", "3f", 0.7027, 0, 0.5], ["W", "1a", 0, 0, 0], ["W", "2d", "1/3", "2/3", 0.4995], ["O", "6g", 0.0891, 0.2094, 0.2226], ["O", "6g", 0.1245, 0.5805, 0.2746], ["O", "6g", 0.2229, 0.4568, 0.7248]], "relaxed_in": "r²SCAN", "starting_structure": "a guess, made by putting other elements into another crystal's structure, and relaxing or resizing it with learned potentials"}, "ground_state": {"method": "r²SCAN", "program": "our DFT code", "energy_above_hull_meV_per_atom": 0, "magnetic_order": "none"}, "run_times": {"this_property": ["Our DFT code, r²SCAN single point with Bader charges (27 atoms, 180 k-points): 16 s on 16 vCPUs (AMD EPYC)."]}}